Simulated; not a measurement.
{"subject": "Segregation of Ag to the Σ5 (210)[001] symmetric tilt boundary of Ir (fcc)", "series": ["Guests at the Σ5 (210)[001] symmetric tilt boundary of Ir (fcc), in which the guest changes", "Ag at the grain boundaries of Ir (fcc), in which the boundary changes", "Ag at the Σ5 (210)[001] symmetric tilt boundary of fcc metals, in which the host changes"], "method": "Plane-wave PAW r²SCAN, at a cutoff of 570 eV, with no spin–orbit coupling, zero-point energy or entropy. The periodic cell has 150 sites and one guest for every 0.83 nm² of the boundary, 8.6 Å from its images. Its size is fixed, and its second boundary, whose atoms are held, is 13.3 Å away. The learned potential PET-MAD proposed forms at the boundary from 24 starts. r²SCAN relaxed 6 of those forms, mostly the likeliest to be lowest. The perfect crystal, in a cell of 108 sites, was searched likewise. The starts had the guest both on sites and in holes, and an atom that it replaces goes to the perfect crystal. The boundary has more symmetry than the whole cell, so some of the forms that were relaxed may be near copies. Only the lowest of any that match is listed. A guest beside a vacancy wasn't tried, and a large one may lie lower there. Relaxations ran to 0.015 eV/Å, looser than the program's default, on 5 k-points with a Gaussian smearing of 0.25 eV. Each energy is a single point on 25 k-points, at a smearing of 0.15 eV, with a search for lower electronic states, extrapolated to no smearing. In those the program solves a few k-points and interpolates to the rest, which isn't its default, and the search's trials take a coarser mesh. The other cells' meshes are about as dense. The other methods are such single points on r²SCAN's lowest structures, scaled to their own volume of Ir: PBEsol (330 eV, lengths × 0.9959) and RPBE (330 eV, lengths × 1.011). Neighbours are an element's atoms up to 1.25 times as far as its nearest. A segregation energy is a form's energy less that of the guest's lowest form in the perfect crystal, so a negative one means that the boundary binds it. Whether the guest would dissolve or precipitate isn't tested.", "known_errors": "In our tests on 14 cases in metals, twice the area moved the lowest segregation energy by 0.04 eV on average (6% of the mean size, and at most 0.20 eV), and the change in the work of separation by 0.05 eV on average (5% of the mean size, and at most 0.39 eV). Harder searches on other potentials found a form over 0.05 eV lower, in the bulk or at the boundary, in none of 40 random cases, and on the faces in 1 of 40.", "lab_check": "This sort missed its lab check, of segregation energies in metals. Differences between guests' enthalpies in one metal were off by 0.43 eV, or 139% of their measured size. The median of three of our higher-energy boundaries stood for a polycrystal. Ours is the lowest site's energy at 0 K, while a measurement is made hot, and averages over many sites.", "clean_boundary": {"method": "r²SCAN", "crystal": "fcc", "sigma": 5, "disorientation_deg": 36.87, "energy_J_m2": 1.634, "excess_volume_A": 0.4, "work_of_separation_J_m2": 5.07, "roomiest_hole_radius_A": 2.25, "roomiest_hole_radius_in_the_bulk_A": 1.92, "repeat_in_coincidence_cells": 1, "found_by": "A search of 5,099 trials on interatomic potentials, ranked by the learned PET-MAD, varied the grains' slide, the boundary's number of atoms and its repeat, at the crystal's composition. r²SCAN relaxed the lowest candidates, and this is the lowest of those that ended soundly, or the simplest that ties with it."}, "in_the_perfect_crystal": [{"form": "in place of Ir", "r²SCAN": {"site_without_the_guest": {"neighbours": "12 Ir at a mean 2.72 Å", "Voronoi_volume_A3": 14.2}, "guest_to_neighbours_A": {"Ir": [2.76, 2.76, 2.76, 2.76, 2.76, 2.76, 2.76, 2.76, 2.76, 2.76, 2.76, 2.76]}, "guest_Voronoi_volume_A3": 14.9, "largest_move_of_the_host_A": 0.04, "guest_Bader_charge_e": 0.2}}], "at_the_boundary": [{"form": "in place of Ir, on the plane (the roomiest site)", "r²SCAN": {"site_without_the_guest": {"neighbours": "12 Ir at a mean 2.85 Å", "Voronoi_volume_A3": 16.9}, "guest_to_neighbours_A": {"Ir": [2.85, 2.87, 2.87, 2.87, 2.88, 2.88, 2.88, 2.88, 2.89, 2.89, 2.94, 2.95]}, "guest_Voronoi_volume_A3": 17.7, "largest_move_of_the_host_A": 0.08, "guest_Bader_charge_e": 0.22, "segregation_energy_eV": -1.04}}, {"form": "in place of Ir, 1.8 Å from the plane", "r²SCAN": {"site_without_the_guest": {"neighbours": "11 Ir at a mean 2.74 Å", "Voronoi_volume_A3": 15.5}, "guest_to_neighbours_A": {"Ir": [2.71, 2.73, 2.73, 2.82, 2.83, 2.83, 2.84, 2.84, 2.91, 2.91, 2.99]}, "guest_Voronoi_volume_A3": 17.0, "largest_move_of_the_host_A": 0.17, "guest_Bader_charge_e": 0.22, "segregation_energy_eV": -0.54}}, {"form": "in place of Ir, 3.7 Å from the plane (the tightest site)", "r²SCAN": {"site_without_the_guest": {"neighbours": "12 Ir at a mean 2.72 Å", "Voronoi_volume_A3": 14.2}, "guest_to_neighbours_A": {"Ir": [2.66, 2.72, 2.72, 2.73, 2.74, 2.74, 2.75, 2.77, 2.8, 2.8, 2.82, 2.82]}, "guest_Voronoi_volume_A3": 14.8, "largest_move_of_the_host_A": 0.06, "guest_Bader_charge_e": 0.19, "segregation_energy_eV": -0.18}}, {"form": "in place of Ir, 2.8 Å from the plane", "r²SCAN": {"site_without_the_guest": {"neighbours": "12 Ir at a mean 2.73 Å", "Voronoi_volume_A3": 14.3}, "guest_to_neighbours_A": {"Ir": [2.68, 2.68, 2.73, 2.75, 2.75, 2.76, 2.76, 2.79, 2.8, 2.8, 2.8, 3.01]}, "guest_Voronoi_volume_A3": 15.1, "largest_move_of_the_host_A": 0.11, "guest_Bader_charge_e": 0.21, "segregation_energy_eV": -0.11}}], "lowest_form": {"segregation_energy_eV": {"r²SCAN": -1.04, "PBEsol": -0.98, "RPBE": -1.02}, "agreement": "The methods agree on the sign. In r²SCAN, PBEsol and RPBE the boundary binds the guest. They span 0.06 eV, or 6% of the largest."}, "cohesion": {"method": "The cell is parted at the weakest cut that was found for the clean boundary (others may be as weak) by 13 Å of vacuum, with a dipole correction, and relaxed. The change in the work of separation is the guest's energy on the faces less that in its lowest form at the boundary (Rice and Wang's measure), so a positive one strengthens it and a negative one embrittles it. This is ideal brittle parting, with no plasticity, and it matters only as far as the guest gathers there. r²SCAN relaxed 2 of the potential's forms on the faces. Some places that would also draw an added Ir atom out of the perfect crystal aren't counted for an added guest.", "lab_check": "This sort passed its lab check, of the sign of a guest's effect on cohesion in metals. Most of those measurements are loose, and the size of the change is unchecked.", "doubts": ["Some of these results are doubtful; see the notes after them."], "with_the_guest_in_its_lowest_form_on_or_just_under_either_face": {"form": "in place of Ir, 0.3 Å beyond the outermost plane of a face", "r²SCAN": {"site_without_the_guest": {"neighbours": "6 Ir at a mean 2.63 Å"}, "guest_off_that_site_A": 0.34, "guest_to_neighbours_A": {"Ir": [2.79, 2.79, 2.84, 2.84, 2.89, 2.9]}, "largest_move_of_the_host_A": 0.08, "guest_Bader_charge_e": 0.22, "change_in_work_function_eV": -0.13, "segregation_energy_eV": -2.42}, "change_in_work_of_separation_eV_per_guest": {"r²SCAN": -1.39, "PBEsol": -1.43, "RPBE": -1.37}, "at_this_coverage": {"r²SCAN": {"J_m2": -0.27, "percent_of_the_clean_work": -5.3}}, "agreement": "The methods agree on the sign. In r²SCAN, PBEsol and RPBE it lowers the work of separation of the boundary. They span 0.06 eV, or 4% of the largest."}, "with_the_guest_left_where_that_cut_finds_it": "the same form", "notes_on_the_results": {"doubts": ["So its faces are metastable, and the value of a guest that disturbs them is unsure by up to about 0.5 eV."]}}, "structure": {"about": "The lowest form at the boundary, relaxed in r²SCAN, in Å, from the guest outwards. The boundary is normal to z.", "cell": [[9.612, 4.299, 0.0], [0.0, 8.598, 0.0], [0.0, 0.0, 26.601]], "atoms": "Ag 0.00 0.00 0.00; Ir 0.00 -2.59 -1.20; Ir 1.96 -0.81 -1.94; Ir 0.00 -2.61 1.20; Ir -1.96 -0.81 -1.94; Ir -1.96 -0.83 1.94; Ir 1.96 -0.83 1.94; Ir -1.96 1.74 1.20; Ir 1.96 1.74 1.20; Ir 1.96 1.76 -1.20; Ir -1.96 1.75 -1.20; Ir 0.00 0.93 2.79; Ir 0.00 0.94 -2.79; Ir 3.83 -0.02 0.00; Ir -3.83 -0.02 0.00; Ir 0.00 3.46 1.87; Ir 0.00 3.47 -1.87; Ir 0.00 -1.63 -3.66; Ir 0.00 -1.65 3.66; Ir 1.93 4.29 0.00; Ir -1.93 -4.30 0.00; Ir 3.85 -2.56 -1.20; Ir -3.85 -2.56 -1.20; Ir 1.92 -3.38 -2.78; Ir -1.93 -3.38 -2.78; Ir -3.85 -2.58 1.21; Ir -1.92 -3.40 2.78; Ir 1.92 -3.40 2.78; Ir 3.85 0.89 2.79; Ir -3.85 0.89 2.79; Ir 3.85 0.91 -2.79; Ir -3.85 0.91 -2.79; Ir 1.92 0.07 -4.49; Ir -1.92 0.07 -4.50; Ir 1.92 0.05 4.50; Ir -1.92 0.05 4.50; Ir -1.92 2.64 3.68; Ir 1.92 2.64 3.68; Ir 1.92 2.66 -3.68; Ir -1.92 2.66 -3.68; Ir 3.85 3.48 1.88; Ir 3.85 3.50 -1.88; Ir 3.85 -1.64 -3.69; Ir -3.85 -1.64 -3.69; Ir -3.85 -1.66 3.69; Ir 3.85 -1.66 3.69; Ir 0.00 1.77 5.37; Ir 0.00 1.79 -5.37; Ir 0.00 -4.24 -4.49; Ir 0.00 -4.26 4.49; Ir -1.92 -2.51 -5.36; Ir 1.92 -2.51 -5.36; Ir -1.92 -2.53 5.36; Ir 1.92 -2.53 5.36; Ir 0.00 -0.79 -6.26; Ir 0.00 -0.82 6.26; Ir -3.85 -5.10 -1.88; Ir -3.85 -5.12 1.88; Ir -3.85 1.77 5.36; Ir 3.85 1.77 5.36; Ir -3.85 1.79 -5.36; Ir 3.85 1.79 -5.36; Ir 3.85 6.02 1.21; Ir -3.84 -4.24 -4.50; Ir -3.84 -4.26 4.50; Ir 3.84 4.34 4.50; Ir 3.84 4.36 -4.50; Ir -1.92 0.89 7.05; Ir 1.92 0.89 7.05; Ir -1.92 0.92 -7.05; Ir 1.92 0.92 -7.05; Ir -3.84 -0.79 -6.27; Ir 3.84 -0.79 -6.27; Ir -3.84 -0.82 6.27; Ir 3.84 -0.82 6.27; Ir 1.92 3.48 6.27; Ir 1.92 3.51 -6.27; Ir 0.00 -3.38 -7.04; Ir 0.00 -3.41 7.04; Ir -1.92 -5.09 -6.27; Ir -1.92 -5.11 6.27; Ir 1.92 -1.67 -7.95; Ir -1.92 -1.67 -7.95; Ir 1.92 -1.69 7.95; Ir -1.92 -1.69 7.95; Ir 0.00 2.61 7.95; Ir 0.00 2.63 -7.94; Ir -3.84 -3.38 -7.05; Ir -3.84 -3.41 7.05; Ir 0.00 0.06 -8.82; Ir 0.00 0.03 8.82; Ir 3.84 2.61 7.95; Ir 3.84 2.63 -7.95; Ir 3.85 5.19 7.05; Ir 3.84 5.21 -7.05; Ir -3.84 0.06 -8.82; Ir 3.85 0.06 -8.82; Ir -3.84 0.03 8.82; Ir 3.85 0.03 8.82; Ir 0.00 -2.54 -9.63; Ir 0.00 -2.57 9.63; Ir -1.92 1.73 9.63; Ir 1.92 1.73 9.63; Ir -1.92 -4.24 -8.82; Ir -1.92 1.76 -9.63; Ir 1.92 1.76 -9.63; Ir -1.92 -4.27 8.82; Ir 1.92 4.33 8.82; Ir 1.92 4.36 -8.82; Ir -3.85 -5.97 -7.95; Ir -3.84 -5.99 7.95; Ir -3.84 -2.54 -9.63; Ir 3.85 -2.54 -9.63; Ir -3.84 -2.57 9.63; Ir 3.85 -2.57 9.63; Ir -1.92 -0.80 -10.52; Ir 1.92 -0.80 -10.52; Ir -1.92 -0.82 10.52; Ir 1.92 -0.82 10.52; Ir 0.00 3.47 10.52; Ir 0.00 3.50 -10.52; Ir 0.00 0.92 -11.43; Ir 0.00 0.90 11.43; Ir 3.85 3.47 10.52; Ir 3.85 3.50 -10.52; Ir -1.92 -3.38 -11.43; Ir 1.92 -3.38 -11.43; Ir -1.92 -3.40 11.43; Ir 1.92 -3.40 11.43; Ir -3.84 0.92 -11.43; Ir 3.85 0.92 -11.43; Ir -3.84 0.90 11.43; Ir 3.85 0.90 11.43; Ir 0.00 -1.62 -12.10; Ir 0.00 -1.65 12.10; Ir -3.84 -5.10 -10.52; Ir -3.84 -5.12 10.52; Ir -1.92 2.65 12.10; Ir 1.92 2.65 12.10; Ir -1.92 2.68 -12.10; Ir 1.92 2.68 -12.10; Ir -3.84 -1.62 -12.10; Ir 3.85 -1.62 -12.10; Ir -3.84 -1.65 12.10; Ir 3.85 -1.65 12.10; Ir -1.92 0.11 -13.29; Ir 1.92 0.11 -13.29; Ir 0.00 -4.19 -13.29; Ir -3.84 -4.19 -13.29; Ir 3.85 4.41 -13.29"}, "run_times": ["relaxations with the learned potential PET-MAD, which propose the guest's sites, 3 runs (108 to 150 atoms): 76 to 207 s each on 16 vCPUs (AMD EPYC, Intel Xeon).", "r²SCAN relaxation, 4 runs (108 to 109 atoms): 135 to 880 s each on 8 vCPUs (AMD EPYC).", "r²SCAN single point, with a search for lower electronic states, in the DFT code, 2 runs (108 to 150 atoms): 302 to 1,207 s each on 16 vCPUs (AMD EPYC).", "r²SCAN single point, with a search for lower electronic states, in the DFT code, 8 runs (108 to 150 atoms): 45 to 113 s each on one H200.", "PBEsol stresses of the perfect crystal, for its lattice, in the DFT code (1 atoms): 5 s on 16 vCPUs (AMD EPYC).", "PBEsol single point, with a search for lower electronic states, in the DFT code, 2 runs (108 atoms): 139 to 266 s each on 8 vCPUs (AMD EPYC).", "RPBE stresses of the perfect crystal, for its lattice, in the DFT code (1 atoms): 5 s on 16 vCPUs (AMD EPYC).", "RPBE single point, with a search for lower electronic states, in the DFT code, 2 runs (108 atoms): 145 to 245 s each on 8 vCPUs (AMD EPYC).", "r²SCAN relaxation, 4 runs (150 atoms): 16 to 23 s each on one H200.", "r²SCAN relaxation, 7 runs (150 atoms): 323 to 494 s each on 16 vCPUs (AMD EPYC, Intel Xeon).", "PBEsol single point, with a search for lower electronic states, in the DFT code (150 atoms): 23 s on one H100.", "PBEsol single point, with a search for lower electronic states, in the DFT code, 2 runs (150 atoms): 548 to 561 s each on 16 vCPUs (AMD EPYC).", "RPBE single point, with a search for lower electronic states, in the DFT code, 2 runs (150 atoms): 26 to 33 s each on one H200.", "RPBE single point, with a search for lower electronic states, in the DFT code, 2 runs (150 atoms): 440 to 690 s each on 16 vCPUs (AMD EPYC).", "r²SCAN relaxation, 2 runs (150 atoms): 22 s each on one H100.", "r²SCAN single point, with a search for lower electronic states, in the DFT code (150 atoms): 130 s on one H100.", "PBEsol single point, with a search for lower electronic states, in the DFT code (150 atoms): 31 s on one H200."]}